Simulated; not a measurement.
{"material": "I4/mmm Ca₄As₂O(001) on P6₃/mmc MoTe₂(0001)", "family": "junctions of semiconductors and insulators", "design": {"substrate": "MoTe2", "film": "Ca4As2O", "fit": 1}, "method": "One abrupt interface between two stoichiometric slabs in vacuum, at 0 K, with the film strained to the substrate. Indices are on the axes of each space group's standard setting. Each crystal was relaxed beforehand in r²SCAN+rVV10 in VASP. The learned potential PET-MAD ranked its faces and endings, and with D3 chose the arrangement, and but for magnetic metals and some other magnets set the film's thinning and inner displacements and each slab's far face, which DFT holds as they are. r²SCAN+rVV10 in our DFT code (PAW, 480 eV, dipole correction) relaxed up to 6 Å on each side of the interface, and the same atoms of each slab alone, for up to three pairs of endings. The values are those of the pair with the highest work of separation less the cost of its two cuts, which is the potential's less what the bare slabs gain in DFT. Band edges are those of the unstrained bulk crystals in HSE06, plus any spin–orbit shift from r²SCAN in VASP, lined up by the atoms' potentials in each slab's middle, and followed to the interface along any field there.", "check_against_measurements": {"summary": "The valence offsets were compared with published measurements on 103 pairs, whatever face was measured, and the conduction offsets on 40, many of them derived from measured gaps. They were 0.91 and 0.93 eV off (root mean square). Half of the valence offsets were within 0.38 eV, but 19 missed by over 1 eV, and the worst by 3.9 eV. Sorted afterwards, those with a face that is said to be made neutral by a partly filled plane, or with a warning of a field, did no better than predicting no change, and those with a gap of over 6 eV were about 1.2 eV off. The work and the dipole are unchecked. About a fifth of the library was added after this comparison: most of its magnets, ordered alloys and semimetals, every crystal of over 24 atoms, and those with Pr, Nd or a noble gas.", "properties": {"valence offset": {"bar": "missed, with a mean error in a change of 0.92 eV, against a bar of 0.35 and 1.76 for predicting no change", "least_change_taken_as_resolved": "0.95 eV"}, "conduction offset": {"bar": "missed, with a mean error in a change of 0.70 eV, against a bar of 0.35 and 1.42 for predicting no change", "least_change_taken_as_resolved": "0.95 eV"}}}, "known_limit": "Our DFT code often warns that a k-mesh, which is shifted off Γ, lacks the crystal's symmetry. For 107 bulk crystals with that warning, the HSE06 gaps were within 0.1 eV of VASP's. Its effect on the slabs is untested.", "warnings": ["Nothing tests how far the two crystals would react in time, or whether this interface could be grown. Other faces, endings or oxygen contents can give very different values."], "substrate": {"formula": "MoTe2", "space_group": "P6_3/mmc", "lattice_lengths_A": [3.546, 3.546, 14.239], "face": "(0001)", "cells_in_the_ending": 1, "outer_planes_before_relaxing": "Te, Mo at 1.8 Å", "on_the_relaxed_bare_face": "each element's outermost atom lies at a depth of 0.0 Å for Te and 1.8 Å for Mo", "hse06_gap_eV": 1.21, "r2scan_rvv10_gap_without_spin_orbit_coupling_eV": 0.9, "spin_orbit_coupling_included": true, "bare_ionisation_energy_eV": 5.14, "bare_electron_affinity_eV": 3.93}, "film": {"formula": "Ca4As2O", "space_group": "I4/mmm", "lattice_lengths_A": [4.53, 4.53, 15.358], "face": "(001)", "cells_in_the_ending": 1, "outer_planes_before_relaxing": "Ca, As at 0.5 Å, Ca₂O at 2.6 Å", "on_the_relaxed_bare_face": "each element's outermost atom lies at a depth of 0.0 Å for Ca, 0.4 Å for As and 2.5 Å for O", "note": "The lattice lengths are the unstrained crystal's, and the bare levels the strained film's.", "hse06_gap_eV": 1.86, "r2scan_rvv10_gap_without_spin_orbit_coupling_eV": 1.55, "spin_orbit_coupling_included": true, "bare_ionisation_energy_eV": 3.7, "bare_electron_affinity_eV": 1.84}, "fit": "5 cells of Ca₄As₂O(001) on 9 of MoTe₂(0001), with [1-10] along [1-100], in 98.0 Å² and 213 atoms; the film is strained by −0.4% and −4.1% in the plane and +1.3% along its normal", "values": {"valence_offset_eV": 0.8, "conduction_offset_eV": 1.45, "work_of_separation_J_per_m2": 0.46, "shortest_distance_across_A": 3.39, "interface_dipole_eV": -0.64, "alignment": "staggered (type II), with the lower conduction edge in MoTe₂ and the higher valence edge in Ca₄As₂O"}, "standard_errors": {}, "definitions": {"valence_offset_eV": "The film's valence edge less the substrate's.", "conduction_offset_eV": "The film's conduction edge less the substrate's.", "work_of_separation_J_per_m2": "The energy to part the interface into two relaxed slabs, with the film still strained.", "shortest_distance_across_A": "The shortest distance between an atom of the substrate and one of the film.", "interface_dipole_eV": "How far joining raises the film's levels against the substrate's, from where a common vacuum level puts them."}, "search": ["the learned potential PET-MAD, with D3's dispersion, relaxed 32 placings, and has a work of separation of 0.62 J/m² for this one", "MoTe₂ ends, before relaxing and in one cell of its face, in Te, Mo at 1.8 Å", "Ca₄As₂O ends, before relaxing and in one cell of its face, in Ca, As at 0.5 Å, Ca₂O at 2.6 Å"], "other_endings": [], "bonding": "shortest distance across 3.39 Å (Ca–Te, the film's atom first); contacts within 1.17 times their covalent radii and 0.7 Å of both atoms' shortest: Ca–Te 8.2 per nm² at 3.39–3.60 Å", "structure": {"cell_A": [[0.0, 6.142, 0.0], [-15.956, -3.071, 0.0], [0.0, 0.0, 64.0]], "symbols": "Te Mo Te Te Mo Te Te Mo Te Te Mo Te Te Mo Te Te Mo Te Te Mo Te Te Mo Te Te Mo Te Te Mo Te Te Mo Te Te Mo Te Te Mo Te Te Mo Te Te Mo Te Te Mo Te Te Mo Te Te Mo Te Te Mo Te Te Mo Te Te Mo Te Te Mo Te Te Mo Te Te Mo Te Te Mo Te Te Mo Te Te Mo Te Te Mo Te Te Mo Te Te Mo Te Te Mo Te Te Mo Te Te Mo Te Te Mo Te Te Mo Te Te Mo Te Ca As Ca Ca O As Ca Ca As Ca Ca O As Ca Ca As Ca Ca O As Ca Ca As Ca Ca O As Ca Ca As Ca Ca O As Ca Ca As Ca Ca O As Ca Ca As Ca Ca O As Ca Ca As Ca Ca O As Ca Ca As Ca Ca O As Ca Ca As Ca Ca O As Ca Ca As Ca Ca O As Ca Ca As Ca Ca O As Ca Ca As Ca Ca O As Ca Ca As Ca Ca O As Ca Ca As Ca Ca O As Ca", "substrate_atoms": 108, "positions_from_the_learned_potential_A": [[-12.42, 1.02, 7.7], [-14.19, 2.05, 9.49], [-12.42, 1.02, 11.29], [-14.18, 2.05, 14.76], [-12.41, 1.02, 16.56], [-14.18, 2.05, 18.35], [-12.41, 1.02, 21.88], [-14.18, 2.05, 23.68], [-12.41, 1.02, 25.47], [-14.17, 2.05, 28.96], [-12.4, 1.04, 30.76], [-14.17, 2.05, 32.55], [-8.87, 1.02, 7.7], [-10.64, 2.05, 9.49], [-8.87, 1.02, 11.29], [-10.64, 2.05, 14.76], [-8.86, 1.02, 16.56], [-10.64, 2.05, 18.35], [-8.86, 1.02, 21.88], [-10.64, 2.05, 23.68], [-8.86, 1.02, 25.47], [-10.62, 2.04, 28.96], [-8.85, 1.02, 30.77], [-10.61, 2.04, 32.57], [-10.64, -2.05, 7.7], [-12.42, -1.02, 9.49], [-10.64, -2.05, 11.29], [-12.41, -1.02, 14.76], [-10.64, -2.05, 16.56], [-12.41, -1.02, 18.35], [-10.64, -2.05, 21.88], [-12.41, -1.02, 23.68], [-10.64, -2.05, 25.47], [-12.4, -1.02, 28.97], [-10.64, 4.08, 30.76], [-12.41, -1.02, 32.54], [-5.32, 1.02, 7.7], [-7.1, 2.05, 9.49], [-5.32, 1.02, 11.29], [-7.09, 2.05, 14.76], [-5.32, 1.02, 16.56], [-7.09, 2.05, 18.35], [-5.32, 1.02, 21.88], [-7.09, 2.05, 23.68], [-5.32, 1.02, 25.47], [-7.09, 2.05, 28.96], [-5.31, 1.05, 30.76], [-7.09, 2.05, 32.57], [-7.1, 4.09, 7.7], [-8.87, -1.02, 9.49], [-7.1, 4.09, 11.29], [-8.86, -1.02, 14.76], [-7.09, 4.09, 16.56], [-8.86, -1.02, 18.35], [-7.09, 4.09, 21.88], [-8.86, -1.02, 23.68], [-7.09, 4.09, 25.47], [-8.86, -1.03, 28.98], [-7.08, 4.08, 30.76], [-8.87, -1.03, 32.54], [-1.78, 1.02, 7.7], [-3.55, 2.05, 9.49], [-1.78, 1.02, 11.29], [-3.55, 2.05, 14.76], [-1.77, 1.02, 16.56], [-3.55, 2.05, 18.35], [-1.77, 1.02, 21.88], [-3.55, 2.05, 23.68], [-1.77, 1.02, 25.47], [-3.54, 2.05, 28.96], [-1.78, 1.01, 30.76], [-3.53, 2.05, 32.57], [-3.55, 4.09, 7.7], [-5.33, -1.02, 9.49], [-3.55, 4.09, 11.29], [-5.32, 5.12, 14.76], [-3.55, 4.09, 16.56], [-5.32, 5.12, 18.35], [-3.55, 4.09, 21.88], [-5.32, 5.12, 23.68], [-3.55, 4.09, 25.47], [-5.31, -1.01, 28.97], [-3.53, 4.09, 30.76], [-5.3, -1.02, 32.54], [-14.19, -2.05, 7.7], [-0.01, 2.05, 9.49], [-14.19, -2.05, 11.29], [-15.96, -1.02, 14.76], [-14.18, -2.05, 16.56], [-15.96, -1.02, 18.35], [-14.18, -2.05, 21.88], [-15.96, -1.02, 23.68], [-14.18, -2.05, 25.47], [-0.0, 2.04, 28.96], [-14.18, -2.04, 30.76], [-0.01, 2.04, 32.56], [-0.0, 4.09, 7.7], [-1.78, 5.12, 9.49], [-0.01, 4.09, 11.29], [-1.77, 5.12, 14.76], [0.0, 4.09, 16.56], [-1.77, 5.12, 18.35], [0.0, 4.09, 21.88], [-1.77, 5.12, 23.68], [0.0, 4.09, 25.47], [-1.76, 5.11, 28.97], [-15.93, 1.01, 30.76], [-1.74, 5.11, 32.55], [-8.68, 3.59, 56.3], [-8.68, 0.52, 55.88], [-10.28, -1.02, 53.74], [-7.09, -1.02, 53.74], [-8.68, 3.59, 53.79], [-8.68, 0.52, 51.6], [-8.68, 3.59, 51.07], [-8.68, 0.52, 48.64], [-8.68, 3.59, 48.11], [-7.09, -1.02, 45.97], [-10.28, -1.02, 45.97], [-8.68, 0.52, 45.97], [-8.68, 3.59, 43.83], [-8.68, 0.52, 43.29], [-8.68, 3.59, 40.86], [-8.68, 0.52, 40.33], [-10.27, -1.01, 38.18], [-7.08, -1.02, 38.19], [-8.68, 3.59, 38.2], [-8.68, 0.52, 36.08], [-8.67, 3.58, 35.54], [-15.06, -2.55, 56.3], [-15.06, 0.52, 55.88], [-0.7, 2.05, 53.74], [-13.47, -1.02, 53.74], [-15.06, -2.55, 53.79], [-15.06, 0.52, 51.6], [-15.06, -2.55, 51.07], [-15.06, 0.52, 48.64], [-15.06, -2.55, 48.11], [-13.47, -1.02, 45.97], [-0.7, 2.05, 45.97], [-15.06, 0.52, 45.97], [-15.06, -2.55, 43.83], [-15.06, 0.52, 43.29], [-15.06, -2.55, 40.86], [-15.06, 0.52, 40.33], [-0.7, 2.05, 38.19], [-13.46, -1.02, 38.19], [-15.06, -2.55, 38.23], [-15.06, 0.51, 36.07], [-15.04, -2.54, 35.51], [-11.87, 0.52, 56.3], [-11.87, 3.59, 55.88], [-13.47, 2.05, 53.74], [-10.28, 2.05, 53.74], [-11.87, 0.52, 53.79], [-11.87, 3.59, 51.6], [-11.87, 0.52, 51.07], [-11.87, 3.59, 48.64], [-11.87, 0.52, 48.11], [-10.28, 2.05, 45.97], [-13.47, 2.05, 45.97], [-11.87, 3.59, 45.97], [-11.87, 0.52, 43.83], [-11.87, 3.59, 43.29], [-11.87, 0.52, 40.86], [-11.87, 3.59, 40.33], [-13.47, 2.05, 38.19], [-10.28, 2.06, 38.2], [-11.87, 0.52, 38.24], [-11.87, 3.58, 36.07], [-11.88, 0.54, 35.5], [-5.49, 0.52, 56.3], [-5.49, 3.59, 55.88], [-7.09, 2.05, 53.74], [-3.89, 2.05, 53.74], [-5.49, 0.52, 53.79], [-5.49, 3.59, 51.6], [-5.49, 0.52, 51.07], [-5.49, 3.59, 48.64], [-5.49, 0.52, 48.11], [-3.89, 2.05, 45.97], [-7.08, 2.05, 45.97], [-5.49, 3.59, 45.97], [-5.49, 0.52, 43.83], [-5.49, 3.59, 43.29], [-5.49, 0.52, 40.86], [-5.49, 3.59, 40.33], [-7.09, 2.05, 38.2], [-3.89, 2.05, 38.2], [-5.49, 0.51, 38.24], [-5.49, 3.58, 36.07], [-5.48, 0.54, 35.51], [-2.3, 3.59, 56.3], [-2.3, 0.52, 55.88], [-3.9, 5.12, 53.74], [-0.7, 5.12, 53.74], [-2.3, 3.59, 53.79], [-2.3, 0.52, 51.6], [-2.3, 3.59, 51.07], [-2.3, 0.52, 48.64], [-2.3, 3.59, 48.11], [-0.7, 5.12, 45.97], [-3.89, 5.12, 45.97], [-2.3, 0.52, 45.97], [-2.3, 3.59, 43.83], [-2.3, 0.52, 43.29], [-2.3, 3.59, 40.86], [-2.3, 0.52, 40.33], [-3.89, 5.13, 38.19], [-0.7, 5.12, 38.18], [-2.3, 3.59, 38.21], [-2.3, 0.52, 36.07], [-2.31, 3.58, 35.52]], "relaxed_positions_A": [[-12.42, 1.02, 7.7], [-14.19, 2.05, 9.49], [-12.42, 1.02, 11.29], [-14.18, 2.05, 14.76], [-12.41, 1.02, 16.56], [-14.18, 2.05, 18.35], [-12.41, 1.02, 21.88], [-14.18, 2.05, 23.68], [-12.41, 1.02, 25.47], [-14.17, 2.05, 28.97], [-12.4, 1.04, 30.76], [-14.18, 2.05, 32.56], [-8.87, 1.02, 7.7], [-10.64, 2.05, 9.49], [-8.87, 1.02, 11.29], [-10.64, 2.05, 14.76], [-8.86, 1.02, 16.56], [-10.64, 2.05, 18.35], [-8.86, 1.02, 21.88], [-10.64, 2.05, 23.68], [-8.86, 1.02, 25.47], [-10.62, 2.04, 28.97], [-8.85, 1.01, 30.77], [-10.62, 2.04, 32.57], [-10.64, -2.05, 7.7], [-12.42, -1.02, 9.49], [-10.64, -2.05, 11.29], [-12.41, -1.02, 14.76], [-10.64, -2.05, 16.56], [-12.41, -1.02, 18.35], [-10.64, -2.05, 21.88], [-12.41, -1.02, 23.68], [-10.64, -2.05, 25.47], [-12.4, -1.02, 28.97], [-10.63, 4.08, 30.77], [-12.4, -1.02, 32.55], [-5.32, 1.02, 7.7], [-7.1, 2.05, 9.49], [-5.32, 1.02, 11.29], [-7.09, 2.05, 14.76], [-5.32, 1.02, 16.56], [-7.09, 2.05, 18.35], [-5.32, 1.02, 21.88], [-7.09, 2.05, 23.68], [-5.32, 1.02, 25.47], [-7.09, 2.05, 28.97], [-5.31, 1.04, 30.76], [-7.09, 2.04, 32.57], [-7.1, 4.09, 7.7], [-8.87, -1.02, 9.49], [-7.1, 4.09, 11.29], [-8.86, -1.02, 14.76], [-7.09, 4.09, 16.56], [-8.86, -1.02, 18.35], [-7.09, 4.09, 21.88], [-8.86, -1.02, 23.68], [-7.09, 4.09, 25.47], [-8.85, -1.03, 28.98], [-7.08, 4.09, 30.77], [-8.86, -1.04, 32.56], [-1.78, 1.02, 7.7], [-3.55, 2.05, 9.49], [-1.78, 1.02, 11.29], [-3.55, 2.05, 14.76], [-1.77, 1.02, 16.56], [-3.55, 2.05, 18.35], [-1.77, 1.02, 21.88], [-3.55, 2.05, 23.68], [-1.77, 1.02, 25.47], [-3.53, 2.05, 28.97], [-1.77, 1.01, 30.77], [-3.53, 2.05, 32.57], [-3.55, 4.09, 7.7], [-5.33, -1.02, 9.49], [-3.55, 4.09, 11.29], [-5.32, 5.12, 14.76], [-3.55, 4.09, 16.56], [-5.32, 5.12, 18.35], [-3.55, 4.09, 21.88], [-5.32, 5.12, 23.68], [-3.55, 4.09, 25.47], [-5.31, -1.02, 28.97], [-3.53, 4.09, 30.76], [-5.31, -1.01, 32.55], [-14.19, -2.05, 7.7], [-0.01, 2.05, 9.49], [-14.19, -2.05, 11.29], [-15.96, -1.02, 14.76], [-14.18, -2.05, 16.56], [-15.96, -1.02, 18.35], [-14.18, -2.05, 21.88], [-15.96, -1.02, 23.68], [-14.18, -2.05, 25.47], [0.0, 2.04, 28.97], [-14.17, -2.04, 30.76], [0.0, 2.03, 32.57], [-0.0, 4.09, 7.7], [-1.78, 5.12, 9.49], [-0.01, 4.09, 11.29], [-1.77, 5.12, 14.76], [0.0, 4.09, 16.56], [-1.77, 5.12, 18.35], [0.0, 4.09, 21.88], [-1.77, 5.12, 23.68], [0.0, 4.09, 25.47], [-1.76, 5.11, 28.97], [-15.94, 1.01, 30.77], [-1.75, 5.1, 32.56], [-8.68, 3.59, 56.3], [-8.68, 0.52, 55.88], [-10.28, -1.02, 53.74], [-7.08, -1.02, 53.74], [-8.68, 3.59, 53.79], [-8.68, 0.52, 51.6], [-8.68, 3.59, 51.07], [-8.68, 0.52, 48.64], [-8.68, 3.59, 48.11], [-7.08, -1.02, 45.97], [-10.27, -1.02, 45.97], [-8.68, 0.52, 45.97], [-8.68, 3.59, 43.83], [-8.68, 0.52, 43.29], [-8.68, 3.59, 40.86], [-8.68, 0.52, 40.33], [-10.27, -1.02, 38.17], [-7.08, -1.02, 38.17], [-8.68, 3.59, 38.12], [-8.68, 0.53, 36.07], [-8.67, 3.58, 35.59], [-15.06, -2.55, 56.3], [-15.06, 0.52, 55.88], [-0.7, 2.05, 53.74], [-13.47, -1.02, 53.74], [-15.06, -2.55, 53.79], [-15.06, 0.52, 51.6], [-15.06, -2.55, 51.07], [-15.06, 0.52, 48.64], [-15.06, -2.55, 48.11], [-13.47, -1.02, 45.97], [-0.7, 2.05, 45.97], [-15.06, 0.52, 45.97], [-15.06, -2.55, 43.83], [-15.06, 0.52, 43.29], [-15.06, -2.55, 40.86], [-15.06, 0.52, 40.33], [-0.7, 2.05, 38.18], [-13.47, -1.02, 38.17], [-15.06, -2.55, 38.13], [-15.06, 0.52, 36.06], [-15.06, -2.55, 35.57], [-11.87, 0.52, 56.3], [-11.87, 3.59, 55.88], [-13.47, 2.05, 53.74], [-10.27, 2.05, 53.74], [-11.87, 0.52, 53.79], [-11.87, 3.59, 51.6], [-11.87, 0.52, 51.07], [-11.87, 3.59, 48.64], [-11.87, 0.52, 48.11], [-10.27, 2.05, 45.97], [-13.46, 2.05, 45.97], [-11.87, 3.59, 45.97], [-11.87, 0.52, 43.83], [-11.87, 3.59, 43.29], [-11.87, 0.52, 40.86], [-11.87, 3.59, 40.33], [-13.46, 2.05, 38.18], [-10.27, 2.05, 38.18], [-11.87, 0.52, 38.13], [-11.87, 3.58, 36.06], [-11.87, 0.53, 35.56], [-5.49, 0.52, 56.3], [-5.49, 3.59, 55.88], [-7.08, 2.05, 53.74], [-3.89, 2.05, 53.74], [-5.49, 0.52, 53.79], [-5.49, 3.59, 51.6], [-5.49, 0.52, 51.07], [-5.49, 3.59, 48.64], [-5.49, 0.52, 48.11], [-3.89, 2.05, 45.97], [-7.08, 2.05, 45.97], [-5.49, 3.59, 45.97], [-5.49, 0.52, 43.83], [-5.49, 3.59, 43.29], [-5.49, 0.52, 40.86], [-5.49, 3.59, 40.33], [-7.08, 2.05, 38.18], [-3.89, 2.05, 38.18], [-5.49, 0.52, 38.13], [-5.49, 3.58, 36.06], [-5.49, 0.53, 35.56], [-2.3, 3.59, 56.3], [-2.3, 0.52, 55.88], [-3.89, 5.12, 53.74], [-0.7, 5.12, 53.74], [-2.3, 3.59, 53.79], [-2.3, 0.52, 51.6], [-2.3, 3.59, 51.07], [-2.3, 0.52, 48.64], [-2.29, 3.59, 48.11], [-0.7, 5.12, 45.97], [-3.89, 5.12, 45.97], [-2.3, 0.52, 45.97], [-2.3, 3.59, 43.83], [-2.3, 0.52, 43.29], [-2.3, 3.59, 40.86], [-2.29, 0.52, 40.33], [-3.89, 5.13, 38.17], [-0.7, 5.12, 38.17], [-2.3, 3.59, 38.12], [-2.3, 0.52, 36.06], [-2.3, 3.58, 35.58]], "largest_force_eV_per_A": 0.02}, "run_times": ["structure search with the learned potential PET-MAD and D3 (213 atoms): 259 s on 16 vCPUs (AMD EPYC).", "r²SCAN+rVV10 potentials and edges of a bulk crystal in our DFT code, 2 runs (6 to 7 atoms): 4 to 5 s each on 16 vCPUs (AMD EPYC).", "HSE06 band edges of a bulk crystal in our DFT code, 2 runs (6 to 7 atoms): 9 to 31 s each on 16 vCPUs (AMD EPYC, Intel Xeon).", "r²SCAN+rVV10 relaxation of a slab in our DFT code (213 atoms): 2,101 s on 60 vCPUs (Intel Xeon).", "r²SCAN+rVV10 single point of a slab in our DFT code (213 atoms): 869 s on 60 vCPUs (Intel Xeon).", "r²SCAN+rVV10 relaxation of a slab in our DFT code, 2 runs (105 to 108 atoms): 102 to 112 s each on 16 vCPUs (AMD EPYC).", "r²SCAN+rVV10 single point of a slab in our DFT code, 2 runs (105 to 108 atoms): 83 to 93 s each on 16 vCPUs (AMD EPYC)."]}